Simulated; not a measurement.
{"formula": "(H3O)TcO4", "space_group": "P1", "property": "effective masses", "method": {"name": "r²SCAN+rVV10 without spin–orbit coupling or phonons, as the bare bands' conductivity masses, averaged over each edge's carriers at 300 K", "program": "The DFT code and BoltzTraP2 26.3.1"}, "notes": ["A carrier's mass is the harmonic mean over directions.", "The distance to the next band is the least at one k-point, among the states within 0.1 eV of the edge.", "Coordinates of k are in the reciprocal axes of the conventional cell.", "The remaining notes are on the crystal's structure and ground state.", "In a crystal of molecules, the gap in r²SCAN+rVV10 was typically 35 to 45% narrower than by G₀W₀ in our tests."], "values": {"electron_mass_mₑ": 4.1, "electron_masses_by_direction_mₑ": {"along [110]": 2.8, "at 3° from [1−10]": 3.2, "normal to the ab plane": 18}, "electron_density_of_states_mass_mₑ": 4.7, "effective_density_of_conduction_states_at_300_K_per_cm3": 2.5e+20, "conduction_bottom_at": "Γ", "distance_to_the_next_conduction_band_eV": 0.02, "hole_mass_mₑ": 6.0, "hole_masses_by_direction_mₑ": {"at 19° from [01−1]": 3.7, "at 9° from b": 5.9, "at 7° from the normal to the bc plane": 16}, "hole_density_of_states_mass_mₑ": 6.2, "effective_density_of_valence_states_at_300_K_per_cm3": 3.8e+20, "valence_top_at": "zone-boundary point k = (0, 0, 0.5)", "distance_to_the_next_valence_band_eV": 0.04}, "structure": {"cell": {"a": 5.746, "b": 6.048, "c": 6.914, "alpha": 64.68, "beta": 66.99, "gamma": 87.67}, "sites": [["Tc", "1a", 0, 0, 0], ["Tc", "1a", 0.2491, 0.7383, 0.5135], ["O", "1a", 0.0215, 0.1133, 0.1841], ["O", "1a", 0.2148, 0.6208, 0.3374], ["O", "1a", 0.2983, 0.9516, 0.8413], ["O", "1a", 0.3691, 0.5313, 0.7008], ["O", "1a", 0.4521, 0.0177, 0.343], ["O", "1a", 0.4851, 0.4637, 0.0441], ["O", "1a", 0.7198, 0.2251, 0.513], ["O", "1a", 0.799, 0.7301, 0.1592], ["O", "1a", 0.8856, 0.2126, 0.8102], ["O", "1a", 0.9598, 0.7864, 0.671], ["H", "1a", 0.383, 0.5449, 0.1447], ["H", "1a", 0.4304, 0.4931, 0.9142], ["H", "1a", 0.4642, 0.2818, 0.1505], ["H", "1a", 0.5515, 0.1124, 0.6262], ["H", "1a", 0.808, 0.2277, 0.6133], ["H", "1a", 0.8269, 0.166, 0.3951]], "relaxed_in": "r²SCAN+rVV10", "starting_structure": "a guess, made by putting other elements into another crystal's structure, and relaxing or resizing it with learned potentials"}, "ground_state": {"method": "r²SCAN+rVV10", "program": "dft", "energy_above_hull_meV_per_atom": 0, "magnetic_order": "none"}, "notes_on_the_results": {"on_the_method": {"known_error": "We have no test on crystals of molecules or on bands as narrow as its electrons' and holes', whose masses depend strongly on the functional, and whose real carriers often hop as small polarons."}}, "run_times": {"this_property": ["r²SCAN+rVV10 single point with band energies, 4 runs (18 atoms, 4×4×4 k-mesh): from 15 s (bands at 148 k-points) to 31 s (bands at 320 k-points) on 16 vCPUs (Intel Xeon), summing to 88 s.", "BoltzTraP2, band interpolation and Boltzmann transport (18 atoms, 10 bands, 417 irreducible k-points): 10 s on 4 vCPUs (Intel Xeon).", "Together these used 24 vCPU-minutes."]}}